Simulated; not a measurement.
{"material": "Al2CuMg", "structure_type": "space group Cmcm", "space_group": "Cmcm (63)", "method": "Plane-wave PAW DFT, on a perfect, fully ordered crystal. r²SCAN, PBEsol and RPBE each relaxed it at 0 K within its space group, and searched its primitive cell for a lower electronic or magnetic state. Each keeps its own lattice. The main method is r²SCAN, whose lattice and moments any further method takes, with no such search. Spin–orbit coupling is left out unless it's named. The values are thermal means at 295 K over the interpolated bands' Fermi surface, of both spins. ρλ is the resistivity times the mean free path if every state has the same path, and at equal specularity and reflection a lower one usually means that walls and grain boundaries cost less. Its mean is that of the mean conductivity. The ballistic conductance is per area of the named plane. Sheets are counted in the double-zone scheme where the space group sticks bands together. A separate HSE06 run did search for a lower state, and the doubts give its result. These values have no lab check of their own.", "conventional_cell_by_method": {"r²SCAN": {"a_A": 3.98, "b_A": 9.2258, "c_A": 7.0678}, "PBEsol": {"a_A": 3.9612, "b_A": 9.2223, "c_A": 7.0821}, "RPBE": {"a_A": 4.0483, "b_A": 9.3789, "c_A": 7.1884}}, "primitive_cell_in_r²SCAN": {"vectors_A": [[1.99, -4.6129, 0.0], [1.99, 4.6129, 0.0], [0.0, 0.0, 7.0678]], "fractional_sites": [["Mg", 0.9351, 0.0649, 0.25], ["Mg", 0.0649, 0.9351, 0.75], ["Al", 0.6455, 0.3545, 0.4446], ["Al", 0.6455, 0.3545, 0.0554], ["Al", 0.3545, 0.6455, 0.5554], ["Al", 0.3545, 0.6455, 0.9446], ["Cu", 0.2199, 0.7801, 0.25], ["Cu", 0.7801, 0.2199, 0.75]]}, "by_method": {"r²SCAN": {"rho_lambda_1e-16_ohm_m2": {"along a": 11.3, "along b": 16.1, "along c": 10.3, "mean": 12.1}, "ballistic_conductance_1e15_S_m2": {"(001)": 0.673, "(100)": 0.62, "(010)": 0.49, "(110)": 0.617, "(101)": 0.67, "(011)": 0.644, "(111)": 0.653, "mean over all planes": 0.618}, "area_of_both_spins_per_A2": 25.2, "mean_speed_1e5_m_s": 10.6, "states_per_eV_and_atom": 0.264}, "PBEsol": {"rho_lambda_1e-16_ohm_m2": {"along a": 11.1, "along b": 16.0, "along c": 10.3, "mean": 12.0}, "ballistic_conductance_1e15_S_m2": {"(001)": 0.679, "(100)": 0.629, "(010)": 0.497, "(110)": 0.627, "(101)": 0.679, "(011)": 0.65, "(111)": 0.662, "mean over all planes": 0.625}, "area_of_both_spins_per_A2": 25.5, "mean_speed_1e5_m_s": 10.3, "states_per_eV_and_atom": 0.271}, "RPBE": {"rho_lambda_1e-16_ohm_m2": {"along a": 11.3, "along b": 16.4, "along c": 10.7, "mean": 12.4}, "ballistic_conductance_1e15_S_m2": {"(001)": 0.657, "(100)": 0.615, "(010)": 0.484, "(110)": 0.61, "(101)": 0.661, "(011)": 0.628, "(111)": 0.643, "mean over all planes": 0.607}, "area_of_both_spins_per_A2": 24.7, "mean_speed_1e5_m_s": 10.3, "states_per_eV_and_atom": 0.281}, "r²SCAN with spin–orbit coupling": {"rho_lambda_1e-16_ohm_m2": {"along a": 11.4, "along b": 16.2, "along c": 10.4, "mean": 12.2}, "ballistic_conductance_1e15_S_m2": {"(001)": 0.667, "(100)": 0.616, "(010)": 0.487, "(110)": 0.612, "(101)": 0.665, "(011)": 0.639, "(111)": 0.649, "mean over all planes": 0.614}, "area_of_both_spins_per_A2": 25.0, "mean_speed_1e5_m_s": 10.6, "states_per_eV_and_atom": 0.263}, "LAK": {"rho_lambda_1e-16_ohm_m2": {"along a": 11.2, "along b": 16.3, "along c": 10.4, "mean": 12.2}, "ballistic_conductance_1e15_S_m2": {"(001)": 0.669, "(100)": 0.619, "(010)": 0.485, "(110)": 0.616, "(101)": 0.669, "(011)": 0.64, "(111)": 0.652, "mean over all planes": 0.616}, "area_of_both_spins_per_A2": 25.1, "mean_speed_1e5_m_s": 10.7, "states_per_eV_and_atom": 0.262}, "TASK": {"rho_lambda_1e-16_ohm_m2": {"along a": 11.8, "along b": 16.0, "along c": 10.2, "mean": 12.2}, "ballistic_conductance_1e15_S_m2": {"(001)": 0.677, "(100)": 0.6, "(010)": 0.487, "(110)": 0.598, "(101)": 0.652, "(011)": 0.641, "(111)": 0.64, "mean over all planes": 0.613}, "area_of_both_spins_per_A2": 25.0, "mean_speed_1e5_m_s": 10.6, "states_per_eV_and_atom": 0.271}, "HSE06": {"rho_lambda_1e-16_ohm_m2": {"along a": 11.2, "along b": 16.0, "along c": 10.6, "mean": 12.2}, "ballistic_conductance_1e15_S_m2": {"(001)": 0.661, "(100)": 0.622, "(010)": 0.492, "(110)": 0.62, "(101)": 0.668, "(011)": 0.635, "(111)": 0.652, "mean over all planes": 0.615}, "area_of_both_spins_per_A2": 25.1, "mean_speed_1e5_m_s": 11.8, "states_per_eV_and_atom": 0.237}}, "mean_rho_lambda": {"range_across_methods_as_percent_of_their_mean": 3.0, "over_copper's_in_the_same_functional": {"r²SCAN": 1.85, "PBEsol": 1.84, "RPBE": 1.79, "r²SCAN with spin–orbit coupling": 1.85, "LAK": 1.85, "TASK": 1.86, "HSE06": 1.85}}, "sheets_in_r²SCAN_at_0_K_with_at_least_1_percent_of_the_area": [{"copies": 1, "form": "open", "percent_of_the_area": 80.0, "mean_speed_1e5_m_s": 10.2}, {"copies": 1, "form": "closed, around holes", "percent_of_the_area": 13.0, "mean_speed_1e5_m_s": 14.6}, {"copies": 2, "form": "closed, around holes", "percent_of_the_area": 3.4, "mean_speed_1e5_m_s": 6.03}, {"copies": 4, "form": "closed, around holes", "percent_of_the_area": 3.4, "mean_speed_1e5_m_s": 9.74}], "percent_of_the_projected_states_within_0.1_eV_of_the_Fermi_level_in_r²SCAN": {"Mg s": 11, "Mg p": 4, "Al s": 10, "Al p": 58, "Al d": 1, "Cu s": 3, "Cu p": 7, "Cu d": 6}, "notes_on_the_results": {"doubts": ["In HSE06 the program warned of a possible lower state, with a gap or unpaired spins, though true metals can get that warning too. A search of the primitive cell found none."]}, "run_times": ["r²SCAN relaxation of the crystal, with a search for lower electronic states, in the DFT code (8 atoms): 129 s on 32 vCPUs (AMD EPYC).", "PBEsol relaxation of the crystal, with a search for lower electronic states, in the DFT code (8 atoms): 93 s on 32 vCPUs (AMD EPYC).", "RPBE relaxation of the crystal, with a search for lower electronic states, in the DFT code (8 atoms): 78 s on 32 vCPUs (AMD EPYC).", "r²SCAN Fermi surface, in the DFT code (8 atoms): 37 s on 16 vCPUs (AMD EPYC).", "PBEsol Fermi surface, in the DFT code (8 atoms): 23 s on 16 vCPUs (AMD EPYC).", "RPBE Fermi surface, in the DFT code (8 atoms): 20 s on 16 vCPUs (AMD EPYC).", "r²SCAN with spin–orbit coupling Fermi surface, in the DFT code (8 atoms): 81 s on 16 vCPUs (AMD EPYC).", "LAK Fermi surface, in the DFT code (8 atoms): 30 s on 16 vCPUs (AMD EPYC).", "TASK Fermi surface, in the DFT code (8 atoms): 27 s on 16 vCPUs (AMD EPYC).", "HSE06 Fermi surface, in the DFT code (8 atoms): 59 s on 16 vCPUs (AMD EPYC).", "HSE06 Fermi surface after a search for lower electronic states, in the DFT code (8 atoms): 162 s on 16 vCPUs (AMD EPYC)."]}